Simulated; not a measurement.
{"series": "Mg clusters on β-Si₃N₄(10-10) with 4.5 NH₂ and 4.5 NH per nm²", "what_changes": "the number of atoms", "about": "These values are gathered from the members' own records, and the series may have further members that aren't given here. A pair of members is compared in the methods that have both. The methods disagree on it if two put it in opposite orders, each by more than any stated margin, and it's otherwise too close to tell if one is within that margin. Signs are counted likewise. A percentage is null where the mean size is within the margin. Agreement between methods doesn't show that they're right.", "quantities": [{"quantity": "heaped less flat, for the whole cluster (positive if flat is lower), in eV", "methods_and_checks": ["Slab DFT in our DFT code, on the lowest flat and heaped clusters that a search with learned potentials and DFT found. Each semilocal method relaxed those, and any hybrid's or VASP's values are single points. A positive binding is a gain. One that breaks or much stretches a bond of the slab counts as reacted, and is used only where no other was found, or where most clusters react. A cluster is heaped if an atom sits on top of others, or stands over 1.2 Å above one and clearly further from the slab, so an upright one counts. Any other is called flat, and can be tilted, puckered or even three-dimensional. Either may be a saddle. This method missed our own marks against measurements. In r²SCAN+rVV10, dimers' binding on metals had a median error of 47% (0.09 eV; always guessing the measured median gives 34%), too strong in 6 of 14, with the right sign in 10 of 11 changes over 0.1 eV. Lone atoms' binding, nearly all on metals, had a median error of 26% (0.53 eV; always guessing the measured median gives 15%), too strong in 21 of 26, with the right sign in 48 of 62 changes over 0.1 eV. Whether the flat cluster of six is the lower gave the observed wetting in 50 of 59 pairs, and wrongly said 'wets' in 9 and 'does not wet' in 0, while guessing that metals alone are wetted gets 50. No nitride, silica or passivated face was among these. The search can miss a form's lowest cluster, and the slab, its mesh or a sheet's cell can be too small. A search of twice the effort from another seed, on 25 random pairs whose surface mostly stays intact, ended over 0.1 eV lower for 8 of 129 structures and as much higher for 1 (by at most 1.2 eV, or 11% of that one's binding against free atoms). It found 6 forms that the first hadn't, and missed 3. With a denser mesh (and a metal one layer thicker) or a wider sheet, the binding per atom of 12 clusters of four against free atoms moved by at most 0.09 eV (2%). Heaped less flat moved by at most 0.11 eV (10% of its mean size), but for one case whose new search missed the lowest heap, by 2.0 eV."], "members": [{"member": "2 atoms", "note": "Its heaped form reaches 1.2 Å deeper than the flat one, into the surface or a hollow of it, and so isn't a mound on top.", "r²SCAN+rVV10": -0.13, "PBEsol": -0.14, "rev-vdW-DF2": -0.07, "HSE06+D3(BJ)": -0.15}, {"member": "3 atoms", "note": "Its flat form's atoms differ in height by 0.8 Å, so that form isn't a level layer.", "r²SCAN+rVV10": 0.2, "PBEsol": 0.15, "rev-vdW-DF2": 0.17}, {"member": "4 atoms", "note": "Its flat form's atoms differ in height by 0.9 Å, so that form isn't a level layer. Its own record lists doubts.", "r²SCAN+rVV10": -0.18, "HSE06+D3(BJ)": -0.34}], "agreement": {"margin": 0.05, "all methods": {"on_each_member's_sign": {"agree": 3, "disagree": 0}, "on_each_pair's_order": {"agree": 1, "disagree": 0, "too_close_to_tell": 1}}, "PBEsol against r²SCAN+rVV10": {"on_each_member's_sign": {"agree": 2, "disagree": 0}, "on_each_pair's_order": {"agree": 1, "disagree": 0}, "mean_difference": -0.03, "mean_absolute_difference_as_percent_of_the_mean_size": 18.2, "mean_absolute_difference_in_changes_between_members_as_percent_of_their_mean_size": 12.1}, "rev-vdW-DF2 against r²SCAN+rVV10": {"on_each_member's_sign": {"agree": 2, "disagree": 0}, "on_each_pair's_order": {"agree": 1, "disagree": 0}, "mean_difference": 0.015, "mean_absolute_difference_as_percent_of_the_mean_size": 27.3, "mean_absolute_difference_in_changes_between_members_as_percent_of_their_mean_size": 27.3}, "HSE06+D3(BJ) against r²SCAN+rVV10": {"on_each_member's_sign": {"agree": 2, "disagree": 0}, "on_each_pair's_order": {"agree": 0, "disagree": 0, "too_close_to_tell": 1}, "mean_difference": -0.09, "mean_absolute_difference_as_percent_of_the_mean_size": 58.1, "mean_absolute_difference_in_changes_between_members_as_percent_of_their_mean_size": null}}}, {"quantity": "binding of the last atom, against a lone adatom, in eV", "methods_and_checks": ["Slab DFT in our DFT code, on the lowest flat and heaped clusters that a search with learned potentials and DFT found. Each semilocal method relaxed those, and any hybrid's or VASP's values are single points. A positive binding is a gain. One that breaks or much stretches a bond of the slab counts as reacted, and is used only where no other was found, or where most clusters react. A cluster is heaped if an atom sits on top of others, or stands over 1.2 Å above one and clearly further from the slab, so an upright one counts. Any other is called flat, and can be tilted, puckered or even three-dimensional. Either may be a saddle. This method missed our own marks against measurements. In r²SCAN+rVV10, dimers' binding on metals had a median error of 47% (0.09 eV; always guessing the measured median gives 34%), too strong in 6 of 14, with the right sign in 10 of 11 changes over 0.1 eV. Lone atoms' binding, nearly all on metals, had a median error of 26% (0.53 eV; always guessing the measured median gives 15%), too strong in 21 of 26, with the right sign in 48 of 62 changes over 0.1 eV. Whether the flat cluster of six is the lower gave the observed wetting in 50 of 59 pairs, and wrongly said 'wets' in 9 and 'does not wet' in 0, while guessing that metals alone are wetted gets 50. No nitride, silica or passivated face was among these. The search can miss a form's lowest cluster, and the slab, its mesh or a sheet's cell can be too small. A search of twice the effort from another seed, on 25 random pairs whose surface mostly stays intact, ended over 0.1 eV lower for 8 of 129 structures and as much higher for 1 (by at most 1.2 eV, or 11% of that one's binding against free atoms). It found 6 forms that the first hadn't, and missed 3. With a denser mesh (and a metal one layer thicker) or a wider sheet, the binding per atom of 12 clusters of four against free atoms moved by at most 0.09 eV (2%). Heaped less flat moved by at most 0.11 eV (10% of its mean size), but for one case whose new search missed the lowest heap, by 2.0 eV."], "members": [{"member": "2 atoms", "note": "Its heaped form reaches 1.2 Å deeper than the flat one, into the surface or a hollow of it, and so isn't a mound on top.", "r²SCAN+rVV10": 0.28, "PBEsol": 0.3, "rev-vdW-DF2": 0.18, "HSE06+D3(BJ)": 0.2}, {"member": "3 atoms", "note": "Its flat form's atoms differ in height by 0.8 Å, so that form isn't a level layer.", "r²SCAN+rVV10": 0.86, "PBEsol": 0.83, "rev-vdW-DF2": 0.61}, {"member": "4 atoms", "note": "Its flat form's atoms differ in height by 0.9 Å, so that form isn't a level layer. Its own record lists doubts.", "r²SCAN+rVV10": 0.97, "PBEsol": 1.04, "rev-vdW-DF2": 0.69}, {"member": "5 atoms", "note": "Its own record lists doubts.", "r²SCAN+rVV10": 0.58, "PBEsol": 0.63, "rev-vdW-DF2": 0.37}, {"member": "6 atoms", "r²SCAN+rVV10": 0.63, "PBEsol": 0.59, "rev-vdW-DF2": 0.4}], "agreement": {"margin": 0.05, "all methods": {"on_each_member's_sign": {"agree": 5, "disagree": 0}, "on_each_pair's_order": {"agree": 9, "disagree": 0, "too_close_to_tell": 1}}, "PBEsol against r²SCAN+rVV10": {"on_each_member's_sign": {"agree": 5, "disagree": 0}, "on_each_pair's_order": {"agree": 9, "disagree": 0, "too_close_to_tell": 1}, "mean_difference": 0.014, "mean_absolute_difference_as_percent_of_the_mean_size": 6.3, "mean_absolute_difference_in_changes_between_members_as_percent_of_their_mean_size": 18.1}, "rev-vdW-DF2 against r²SCAN+rVV10": {"on_each_member's_sign": {"agree": 5, "disagree": 0}, "on_each_pair's_order": {"agree": 9, "disagree": 0, "too_close_to_tell": 1}, "mean_difference": -0.214, "mean_absolute_difference_as_percent_of_the_mean_size": 32.2, "mean_absolute_difference_in_changes_between_members_as_percent_of_their_mean_size": 24.1}}}, {"quantity": "energy per atom over the bulk metal, in eV", "methods_and_checks": ["Slab DFT in our DFT code, on the lowest flat and heaped clusters that a search with learned potentials and DFT found. Each semilocal method relaxed those, and any hybrid's or VASP's values are single points. A positive binding is a gain. One that breaks or much stretches a bond of the slab counts as reacted, and is used only where no other was found, or where most clusters react. A cluster is heaped if an atom sits on top of others, or stands over 1.2 Å above one and clearly further from the slab, so an upright one counts. Any other is called flat, and can be tilted, puckered or even three-dimensional. Either may be a saddle. This method missed our own marks against measurements. In r²SCAN+rVV10, dimers' binding on metals had a median error of 47% (0.09 eV; always guessing the measured median gives 34%), too strong in 6 of 14, with the right sign in 10 of 11 changes over 0.1 eV. Lone atoms' binding, nearly all on metals, had a median error of 26% (0.53 eV; always guessing the measured median gives 15%), too strong in 21 of 26, with the right sign in 48 of 62 changes over 0.1 eV. Whether the flat cluster of six is the lower gave the observed wetting in 50 of 59 pairs, and wrongly said 'wets' in 9 and 'does not wet' in 0, while guessing that metals alone are wetted gets 50. No nitride, silica or passivated face was among these. The search can miss a form's lowest cluster, and the slab, its mesh or a sheet's cell can be too small. A search of twice the effort from another seed, on 25 random pairs whose surface mostly stays intact, ended over 0.1 eV lower for 8 of 129 structures and as much higher for 1 (by at most 1.2 eV, or 11% of that one's binding against free atoms). It found 6 forms that the first hadn't, and missed 3. With a denser mesh (and a metal one layer thicker) or a wider sheet, the binding per atom of 12 clusters of four against free atoms moved by at most 0.09 eV (2%). Heaped less flat moved by at most 0.11 eV (10% of its mean size), but for one case whose new search missed the lowest heap, by 2.0 eV."], "members": [{"member": "2 atoms", "note": "Its heaped form reaches 1.2 Å deeper than the flat one, into the surface or a hollow of it, and so isn't a mound on top.", "r²SCAN+rVV10": 1.32, "PBEsol": 1.31, "rev-vdW-DF2": 1.02}, {"member": "3 atoms", "note": "Its flat form's atoms differ in height by 0.8 Å, so that form isn't a level layer.", "r²SCAN+rVV10": 1.08, "PBEsol": 1.08, "rev-vdW-DF2": 0.84}, {"member": "4 atoms", "note": "Its flat form's atoms differ in height by 0.9 Å, so that form isn't a level layer. Its own record lists doubts.", "r²SCAN+rVV10": 0.93, "PBEsol": 0.92, "rev-vdW-DF2": 0.73}, {"member": "5 atoms", "note": "Its own record lists doubts.", "r²SCAN+rVV10": 0.92, "PBEsol": 0.9, "rev-vdW-DF2": 0.73}, {"member": "6 atoms", "r²SCAN+rVV10": 0.91, "PBEsol": 0.89, "rev-vdW-DF2": 0.73}], "agreement": {"margin": 0.04, "all methods": {"on_each_member's_sign": {"agree": 5, "disagree": 0}, "on_each_pair's_order": {"agree": 7, "disagree": 0, "too_close_to_tell": 3}}, "PBEsol against r²SCAN+rVV10": {"on_each_member's_sign": {"agree": 5, "disagree": 0}, "on_each_pair's_order": {"agree": 7, "disagree": 0, "too_close_to_tell": 3}, "mean_difference": -0.012, "mean_absolute_difference_as_percent_of_the_mean_size": 1.2, "mean_absolute_difference_in_changes_between_members_as_percent_of_their_mean_size": 5.1}, "rev-vdW-DF2 against r²SCAN+rVV10": {"on_each_member's_sign": {"agree": 5, "disagree": 0}, "on_each_pair's_order": {"agree": 7, "disagree": 0, "too_close_to_tell": 3}, "mean_difference": -0.222, "mean_absolute_difference_as_percent_of_the_mean_size": 21.5, "mean_absolute_difference_in_changes_between_members_as_percent_of_their_mean_size": 29.6}}}]}